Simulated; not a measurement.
{"property": "nucleation of a metal on a surface: a small cluster, flat against heaped", "metal": "In", "atoms": 5, "substrate": "Si(111), with one H on each top Si atom", "series": ["In clusters on Si(111), with one H on each top Si atom, by the number of atoms", "Clusters of 5 atoms on Si(111), with one H on each top Si atom, by the metal", "Clusters of 5 In atoms, by the substrate"], "slab": "The slab was cut from the bulk crystal, with 3 bilayers and an H-capped back. The lowest bilayer and its H are held. Its cell has 72 atoms.", "method": "Plane-wave PAW DFT, with a dipole correction, a 2×2 k-mesh and 0.03 eV of Gaussian smearing, from which the energies are extrapolated to none. r²SCAN+rVV10 (cutoff 510 eV) chose the structures. PBEsol (510 eV) and rev-vdW-DF2 (510 eV) relaxed those again wherever they give a value, with no wider search. All are on r²SCAN+rVV10's lattice. In the DFT code each final energy had a search for lower electronic states with collinear spins, which doesn't try every magnetic order. There is no spin–orbit, zero-point or thermal term, and no vibrations were calculated. The free atom is in each method's lowest state, which needn't be the real atom's.", "search": "The learned potentials PET-MAD-S v1.6.0 and PET-OMat-S v1.0.0 (with D3) and a third one relaxed 470 random, grown and altered starts, and any that split or came within 4.3 Å of its periodic image was dropped. r²SCAN+rVV10 at 450 eV on a 1×1 k-mesh shifted off Γ began to relax 22 of their low structures, and went on with 12, of which 6 had the full settings. A potential also chose some of the relaxations' steps, but every structure here ends on DFT's own forces (at most 0.06 eV/Å, or 0.08 in the other relaxed methods).", "definitions": "A cluster is heaped if an atom sits on top of others, or stands over 1.2 Å above one and clearly further from the slab, so an upright one counts. Any other is called flat, and can be tilted, puckered or even three-dimensional. Either may be a saddle. One under which a bond of the slab has parted counts apart, as reacted. Reactions, alloying and defects weren't searched for. But for their difference, the energies are of the lower of flat and heaped, and a positive binding is a gain.", "known_errors": "This method missed our own marks against measurements. In r²SCAN+rVV10, dimers' binding on metals had a median error of 47% (0.09 eV; always guessing the measured median gives 34%), too strong in 6 of 14, with the right sign in 10 of 11 changes over 0.1 eV. Lone atoms' binding, nearly all on metals, had a median error of 26% (0.53 eV; always guessing the measured median gives 15%), too strong in 21 of 26, with the right sign in 48 of 62 changes over 0.1 eV. Whether the flat cluster of six is the lower gave the observed wetting in 50 of 59 pairs, and wrongly said 'wets' in 9 and 'does not wet' in 0, while guessing that metals alone are wetted gets 50. No nitride, silica or passivated face was among these. A search of twice the effort from another seed, on 25 random pairs of this sort, ended over 0.1 eV lower for 8 of 129 structures and as much higher for 1 (by at most 1.2 eV, or 11% of that one's binding against free atoms). It found 6 forms that the first hadn't, and missed 3. With a denser mesh (and a metal one layer thicker) or a wider sheet, the binding per atom of 12 clusters of four against free atoms moved by at most 0.09 eV (2%). Heaped less flat moved by at most 0.11 eV (10% of its mean size), but for one case whose new search missed the lowest heap, by 2.0 eV.", "doubts": ["Some of these results are doubtful; see the notes after them."], "energies_eV": {"heaped less flat, for the whole cluster (positive if flat is lower)": {"r²SCAN+rVV10": -0.22, "PBEsol": -0.32, "rev-vdW-DF2": -0.17}, "binding per atom, against lone adatoms": {"r²SCAN+rVV10": 0.82, "PBEsol": 0.6, "rev-vdW-DF2": 0.72}, "binding of the last atom, against a lone adatom": {"r²SCAN+rVV10": 1.15, "PBEsol": 0.95, "rev-vdW-DF2": 0.96}, "binding per atom, against free atoms": {"r²SCAN+rVV10": 1.58, "PBEsol": 1.69, "rev-vdW-DF2": 1.51}, "binding against two clusters, of 3 and 2 atoms": {"r²SCAN+rVV10": 2.12, "PBEsol": 1.69, "rev-vdW-DF2": 1.93}}, "agreement_on_the_sign": {"heaped less flat, for the whole cluster (positive if flat is lower)": "all 3 methods agree", "binding per atom, against lone adatoms": "all 3 methods agree"}, "changes_of_form": ["Of the flat structures that r²SCAN+rVV10 followed, 3 came too near its periodic image and 2 reacted with the surface. So the one that is given may be barely stable, or a saddle."], "reacted_over_the_lowest_intact_in_r²SCAN+rVV10_eV": -0.51, "structures_in_r²SCAN+rVV10": {"surface_cell_ang": [[11.53, 0.0], [-5.77, 9.99]], "flat": {"shape": "planar", "raised_atoms": 0, "distances_between_neighbours_ang": [2.84, 2.87, 2.89, 2.93, 3.04, 3.43, 3.8], "each_atom's_nearest_in_the_slab_ang": ["H 2.39", "H 2.60", "H 2.84, H 3.24", "H 2.45", "H 2.78"], "heights_over_the_clean_slab's_highest_atom_but_H_ang": [3.68, 3.99, 3.85, 3.38, 3.77], "largest_move_of_a_slab_atom_but_H_ang": 0.05, "bader_charge_e": 0.29, "atoms'_Hirshfeld_moments_muB": [0.0, 0.4, 0.2, 0.0, 0.3], "moment_of_the_cell_muB": 1.0, "highest_filled_and_lowest_empty_level_on_the_mesh_from_the_vacuum_eV": [-4.1, -3.82], "binding_within_the_cluster_lifted_off_and_frozen_eV": 6.91, "binding_of_that_frozen_cluster_to_the_slab_eV": 0.77, "distance_to_its_periodic_image_ang": 6.0, "atoms_from_its_middle_ang": ["In 0.23 2.77 -0.05", "In -1.15 -1.33 0.26", "In 1.34 0.12 0.11", "In 1.86 -2.84 -0.35", "In -2.28 1.27 0.03"], "nearest_slab_atoms_ang": ["H 0.05 1.90 -2.27", "H 2.02 -1.30 -2.25", "H -1.87 -1.41 -2.24", "H -3.74 1.93 -2.23", "H 0.06 -4.72 -2.23"]}, "heaped": {"shape": "three-dimensional", "raised_atoms": 1, "distances_between_neighbours_ang": [2.83, 2.92, 2.95, 2.96, 2.96, 3.37, 3.42, 3.88], "each_atom's_nearest_in_the_slab_ang": ["H 2.60, H 2.60, H 2.97", "H 2.48", "H 4.26", "H 2.27", "H 3.09, H 3.21"], "heights_over_the_clean_slab's_highest_atom_but_H_ang": [2.74, 3.72, 5.37, 3.52, 3.97], "largest_move_of_a_slab_atom_but_H_ang": 0.05, "bader_charge_e": 0.33, "atoms'_Hirshfeld_moments_muB": [0.3, 0.1, 0.3, 0.1, 0.1], "moment_of_the_cell_muB": 1.0, "highest_filled_and_lowest_empty_level_on_the_mesh_from_the_vacuum_eV": [-4.26, -3.82], "binding_within_the_cluster_lifted_off_and_frozen_eV": 7.01, "binding_of_that_frozen_cluster_to_the_slab_eV": 0.89, "distance_to_its_periodic_image_ang": 7.4, "atoms_from_its_middle_ang": ["In -1.97 0.65 -1.12", "In 1.02 1.87 -0.15", "In -0.94 0.39 1.51", "In 2.25 -0.80 -0.34", "In -0.36 -2.11 0.11"], "nearest_slab_atoms_ang": ["H 1.55 -1.49 -2.39", "H -0.10 1.97 -2.36", "H -2.14 -1.63 -2.37", "H -4.30 2.02 -2.36"]}, "reacted": {"shape": "three-dimensional", "distances_between_neighbours_ang": [2.95, 2.97, 3.03, 3.08, 3.16, 3.18, 3.52], "each_atom's_nearest_in_the_slab_ang": ["H 2.41", "H 2.06, H 2.25", "H 2.20, Si 2.64", "H 2.10, H 2.29", "H 2.40"], "heights_over_the_clean_slab's_highest_atom_but_H_ang": [3.75, 3.51, 2.75, 3.63, 3.56], "slab_bonds_parted": {"H–Si": 1}, "largest_move_of_a_slab_atom_but_H_ang": 0.12, "bader_charge_e": 0.94, "atoms'_Hirshfeld_moments_muB": [0.2, 0.0, 0.2, 0.1, 0.4], "moment_of_the_cell_muB": 1.0, "highest_filled_and_lowest_empty_level_on_the_mesh_from_the_vacuum_eV": [-4.23, -3.65], "distance_to_its_periodic_image_ang": 5.8, "atoms_from_its_middle_ang": ["In -0.44 3.12 0.31", "In -2.07 0.39 0.07", "In 0.99 0.64 -0.69", "In -0.77 -2.28 0.19", "In 2.29 -1.87 0.12"], "nearest_slab_atoms_ang": ["H -0.75 -0.64 -1.12", "H -3.02 0.46 -1.96", "H -1.02 -3.05 -1.95", "H 2.86 -2.95 -1.94", "H -1.01 3.76 -1.94", "Si 0.97 0.43 -3.32"]}}, "lone_adatom": {"binding_against_the_free_atom_eV": {"r²SCAN+rVV10": 0.76, "PBEsol": 1.09, "rev-vdW-DF2": 0.79}, "in_r²SCAN+rVV10": {"each_atom's_nearest_in_the_slab_ang": ["H 2.55, H 2.55, H 2.56"], "heights_over_the_clean_slab's_highest_atom_but_H_ang": [2.26], "largest_move_of_a_slab_atom_but_H_ang": 0.06, "bader_charge_e": 0.49, "atoms'_Hirshfeld_moments_muB": [0.3], "moment_of_the_cell_muB": 1.0, "highest_filled_and_lowest_empty_level_on_the_mesh_from_the_vacuum_eV": [-3.39, -3.23]}}, "free_atom's_unpaired_electrons": {"r²SCAN+rVV10": 1.0, "PBEsol": 1.0, "rev-vdW-DF2": 1.0, "HSE06+D3(BJ)": 1.0}, "clean_slab_in_r²SCAN+rVV10": {"band_edges_from_the_vacuum_on_a_3x3_mesh_through_Gamma_eV": [-4.92, -3.63]}, "other_runs": "Those of the lone adatom, the clean slab and the other references are in this pair's record of two atoms, and each smaller cluster's in its own.", "notes_on_the_results": {"doubts": ["With 4 and 5 In a learned potential gave a lower structure that came too near its periodic image, such as an endless chain, so a larger cell may hold a lower and longer shape.", "With 2, 3, 4 and 5 In a reacted structure lies lower in r²SCAN+rVV10, so the intact ones that the energies use are only metastable.", "The program questioned the state or energy of the lone adatom in HSE06+D3(BJ) (dispersion_reference_change) and the heaped cluster of 4 in HSE06+D3(BJ) (dispersion_reference_change)."]}, "run_times": ["relaxations with a learned potential, and not DFT, 5 runs (77 atoms): 1 to 15 s each on one shared H100.", "search for a cluster's structures on the learned potential PET-MAD-S v1.6.0 (77 atoms): 385 s on 8 vCPUs (AMD EPYC).", "search for a cluster's structures on the learned potential PET-OMat-S v1.0.0 (77 atoms): 399 s on 8 vCPUs (AMD EPYC).", "r²SCAN+rVV10 points of a first look at a cluster, in the DFT code, 9 runs (77 atoms): 84 to 228 s each on 8 vCPUs (AMD EPYC 9755, Intel Xeon).", "r²SCAN+rVV10 points of a first look at a cluster (first steps chosen on PET-MAD-S v1.6.0, corrected to them), in the DFT code, 6 runs (77 atoms): 94 to 237 s each on 8 vCPUs (AMD EPYC 9755, Intel Xeon).", "r²SCAN+rVV10 points of a first look at a cluster (first steps chosen on PET-OMat-S v1.0.0, corrected to them), in the DFT code, 7 runs (77 atoms): 93 to 887 s each on 8 vCPUs (AMD EPYC, AMD EPYC 9755, Intel Xeon).", "r²SCAN+rVV10 points that relax a cluster (first steps chosen on PET-MAD-S v1.6.0, corrected to them), in the DFT code, 4 runs (77 atoms): 80 to 642 s each on 8 vCPUs (AMD EPYC, AMD EPYC 9755, Intel Xeon).", "r²SCAN+rVV10 points that relax a cluster, in the DFT code, 4 runs (77 atoms): 29 to 508 s each on 8 vCPUs (AMD EPYC, AMD EPYC 9755).", "r²SCAN+rVV10 points that relax a cluster (first steps chosen on PET-OMat-S v1.0.0, corrected to them), in the DFT code, 4 runs (77 atoms): 120 to 1,536 s each on 8 vCPUs (AMD EPYC, AMD EPYC 9755, Intel Xeon).", "r²SCAN+rVV10 points that relax a cluster, with the search for lower states (first steps chosen on PET-MAD-S v1.6.0, corrected to them), in the DFT code (77 atoms): 581 s on 16 vCPUs (AMD EPYC).", "r²SCAN+rVV10 points that relax a cluster, with the search for lower states (first steps chosen on PET-OMat-S v1.0.0, corrected to them), in the DFT code, 2 runs (77 atoms): 237 to 446 s each on 16 vCPUs (AMD EPYC, Intel Xeon).", "r²SCAN+rVV10 points that relax a cluster, with the search for lower states, in the DFT code, 3 runs (77 atoms): 147 to 577 s each on 16 vCPUs (AMD EPYC, Intel Xeon 6975P-C).", "PBEsol points that relax a cluster, with the search for lower states, in the DFT code, 2 runs (77 atoms): 302 to 366 s each on 16 vCPUs (Intel Xeon).", "rev-vdW-DF2 points that relax a cluster, with the search for lower states, in the DFT code, 2 runs (77 atoms): 244 to 363 s each on 16 vCPUs (Intel Xeon).", "r²SCAN+rVV10 single points of a cluster lifted off its slab, with the search for lower states, in the DFT code, 2 runs (5 atoms): 129 to 262 s each on 8 vCPUs (AMD EPYC 9755, Intel Xeon)."]}